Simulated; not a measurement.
{"property": "how strain changes a point defect's energies", "host": "zinc-blende BN", "formula": "BN", "defect": "O on a site of N paired with S on a site of N", "symbol": "O_N–S_N", "method": "Plane-wave PAW DFT, in a supercell of 256 sites with one k-point away from Γ, Gaussian smearing of 0.01 eV and no symmetry, at 0 K and without vibrations, dispersion or spin–orbit coupling. Each charge starts from its own lowest site, structure and spin, which a search of many sites, rebonded shapes and random moves had found in r²SCAN and HSE06, without strain and with an older build. HSE06 relaxed the atoms to 0.005 eV/Å without strain, and to 0.01 at each strain of the series. DD-r²SCAN and r²SCAN each moved the atoms again, without strain. Each method has its own lattice and elastic constants, and its cutoff's middle is 510 eV in HSE06, 570 eV in DD-r²SCAN and 570 eV in r²SCAN. DD-r²SCAN is a dielectric-dependent global hybrid on r²SCAN, whose 22.4% of exact exchange is the inverse of r²SCAN's optical permittivity. G₀W₀ gives only the slope of the host's gap, on r²SCAN's orbitals and lattice and among 6×6×6 k-points. Each relaxed cell was searched for lower electronic states. A strained one starts from the unstrained structure and magnetic order, so another form may come lower under strain. Dipoles come from the stress less the perfect supercell's, averaged over the defect's own symmetry. Charged formation energies have Kumagai and Oba's correction, with r²SCAN's static permittivity and its slope in the strain. Their dipoles take the band edge's own slope, in place of the program's estimated offset.", "known_error": "Against measurements, and as a share of their mean size, HSE06 missed the volumes of 12 dopants in Si, Ge, GaAs and diamond by 20% on average, the pressure shifts of 16 levels in Si, Ge, GaAs and InP by 19%, and the traceless dipoles of 6 defects in Si and diamond by 26%, with every clear sign right. Most of those levels' shifts are largely the band's own. No other host was checked, and so no oxide or nitride.", "definitions": "Strain and stress are positive in tension. The conventional cell's a lies along x and its b in the plane of x and y, and tensors are listed as xx, yy, zz, yz, xz and xy. The elastic dipole is minus the formation energy's slope in the strain, with the atoms' chemical potentials fixed. The relaxation volume is that energy's slope in the pressure, where 1 Å³ is 6.24 meV/GPa. It's the crystal's change of volume at a fixed number of sites. An atom's listed neighbours are only its nearest, and may leave out bonds that are over about a tenth longer. A charged defect's values depend on where its electrons go, and have the Fermi level tied to the valence band's top unless they name the conduction band. Where a strain splits either edge, dipoles and slopes take its mean, while the series takes the highest valence state and the lowest conduction one. Under biaxial strain the crystal is a film on the named plane with a free face, and under uniaxial stress a bar along the named direction with free sides, both by linear elasticity. Slopes are for the printed orientation under each equivalent plane or direction. The series takes at each sign the one that lowers the energy most, as if the defect could turn. Each charge is oriented and turned by itself, so the difference of two charges' printed slopes needn't be a level's.", "notes": ["At the charge +2: In the search this pair lay above its separated parts at every Fermi level, so it isn't bound, and would last only while they can't move."], "host_crystal": {"space_group": "F-43m", "a_b_c_Å": {"HSE06": [3.596, 3.596, 3.596], "DD-r²SCAN": [3.592, 3.592, 3.592], "r²SCAN": [3.61, 3.61, 3.61]}, "volume_per_atom_Å3": {"HSE06": 5.81, "DD-r²SCAN": 5.79, "r²SCAN": 5.88}, "bulk_modulus_GPa": {"HSE06": 404, "DD-r²SCAN": 411, "r²SCAN": 390}, "elastic_constants_in_HSE06_GPa": {"C11": 841, "C12": 186, "C44": 482}, "band_gap_eV": {"HSE06": 5.8, "DD-r²SCAN": 6.7, "r²SCAN": 5.0}, "gap_under_pressure_meV_per_GPa": {"HSE06": 3.3, "DD-r²SCAN": 3.8, "r²SCAN": 3.3, "G₀W₀": 5.0}, "dipole_to_add_per_unit_charge_for_the_conduction_band_in_HSE06_eV": [1.3, 1.3, 1.3, 0.0, 0.0, 0.0]}, "states": [{"charge": 2, "net_spin_μB": 0, "structure_in_HSE06": {"point_group_within_0.04_Å": "m", "in_words": "One S has 4 B at 1.78 to 1.79 Å, and lies on a site of N, which in the perfect crystal has 4 neighbours at a mean 1.56 Å. One O has 4 B at 1.55 to 1.69 Å, and lies on a site of N, which in the perfect crystal has 4 neighbours at a mean 1.56 Å.", "nearest_atoms_Å": ["O 0.02 0.92 0.92", "S -0.02 -0.92 -0.92", "B 1.05 0.09 0.09", "B 0.94 1.85 1.85", "B -0.97 1.86 -0.08", "B -0.97 -0.08 1.86", "B -1.04 0.12 -1.95", "B -1.04 -1.95 0.12", "B 1.02 -1.95 -1.95"]}, "Bader_charges_and_volumes_in_HSE06": "S -1.41 e and 13.5 Å³; O -1.56 e and 9.1 Å³; the perfect host's B +2.24 e and 1.5 Å³; the perfect host's N -2.24 e and 10.1 Å³", "elastic_dipole_eV": {"HSE06": [25.9, 25.2, 25.2, -1.3, 0.4, 0.4], "DD-r²SCAN": [26.4, 25.6, 25.6, -1.4, 0.4, 0.4], "r²SCAN": [26.0, 25.2, 25.2, -1.4, 0.4, 0.4]}, "relaxation_volume_Å3": {"HSE06": 10.1, "DD-r²SCAN": 10.1, "r²SCAN": 10.4}, "relaxation_volume_with_the_Fermi_level_at_the_conduction_band_Å3": {"HSE06": 11.1, "DD-r²SCAN": 11.3, "r²SCAN": 11.5}, "slopes_of_the_formation_energy": {"meV_per_%_of_biaxial_strain": {"(0 0 1), (0 1 0)": {"HSE06": -399, "DD-r²SCAN": -409, "r²SCAN": -405}, "(1 0 0)": {"HSE06": -389, "DD-r²SCAN": -399, "r²SCAN": -394}}, "meV_per_%_of_strain_under_uniaxial_stress": {"[1 1 0], [1 0 1]": {"HSE06": -206, "DD-r²SCAN": -211, "r²SCAN": -208}, "[1 -1 0], [1 0 -1]": {"HSE06": -197, "DD-r²SCAN": -202, "r²SCAN": -199}, "[0 1 1]": {"HSE06": -184, "DD-r²SCAN": -188, "r²SCAN": -184}, "[0 1 -1]": {"HSE06": -209, "DD-r²SCAN": -215, "r²SCAN": -212}}}}, {"charge": 0, "net_spin_μB": 0, "structure_in_HSE06": {"point_group_within_0.04_Å": "m", "in_words": "One O has 3 B at 1.45 to 1.57 Å, and lies 0.43 Å from a site of N, which in the perfect crystal has 4 neighbours at a mean 1.56 Å. One S has 4 B at 1.80 to 1.92 Å, and lies 0.18 Å from a site of N, which in the perfect crystal has 4 neighbours at a mean 1.56 Å. The host's other largest moves are B by 0.64 Å and B by 0.56 Å.", "nearest_atoms_Å": ["O -0.92 -0.92 -0.22", "S 0.92 0.92 0.22", "B -1.73 0.10 -0.86", "B 0.10 -1.73 -0.86", "B -1.25 -1.25 1.29", "B 0.00 2.02 -0.86", "B 2.02 0.00 -0.86", "B 2.01 2.01 1.17", "B -0.07 -0.07 1.53"]}, "Bader_charges_and_volumes_in_HSE06": "O -1.63 e and 8.7 Å³; S -1.36 e and 14.0 Å³", "elastic_dipole_eV": {"HSE06": [25.4, 25.4, 46.5, 14.6, 14.6, -1.4], "DD-r²SCAN": [26.1, 26.1, 47.9, 15.2, 15.2, -1.4], "r²SCAN": [25.1, 25.1, 46.6, 14.4, 14.4, -1.4]}, "relaxation_volume_Å3": {"HSE06": 12.9, "DD-r²SCAN": 13.0, "r²SCAN": 13.2}, "slopes_of_the_formation_energy": {"meV_per_%_of_biaxial_strain": {"(0 0 1)": {"HSE06": -302, "DD-r²SCAN": -315, "r²SCAN": -306}, "(0 1 0), (1 0 0)": {"HSE06": -607, "DD-r²SCAN": -627, "r²SCAN": -611}}, "meV_per_%_of_strain_under_uniaxial_stress": {"[1 1 0]": {"HSE06": -139, "DD-r²SCAN": -145, "r²SCAN": -140}, "[1 -1 0]": {"HSE06": -166, "DD-r²SCAN": -173, "r²SCAN": -167}, "[1 0 -1], [0 1 -1]": {"HSE06": -162, "DD-r²SCAN": -166, "r²SCAN": -164}, "[0 1 1], [1 0 1]": {"HSE06": -451, "DD-r²SCAN": -467, "r²SCAN": -450}}}}], "levels": [{"transition": "(+2/0)", "above_the_valence_band_eV": {"HSE06": 4.39, "DD-r²SCAN": 4.85, "r²SCAN": 3.78}, "growth_of_its_distance_from_the_valence_band_meV_per_GPa": {"HSE06": 9, "DD-r²SCAN": 9, "r²SCAN": 9}, "growth_of_its_distance_from_the_conduction_band_meV_per_GPa": {"HSE06": -5, "DD-r²SCAN": -5, "r²SCAN": -5}}], "agreement_of_the_methods": "Each of the defect's volumes and slopes has 3 methods. Of the 17 that aren't close to zero, they agree on every sign, and their range is a median 3% of the largest size. They agree on the order of the charges' volumes.", "series_in_HSE06": {"hydrostatic_pressure": {"volume_change_%": [-1.5, 0.0, 1.5], "pressure_GPa": [6.24, 0.0, -5.89], "band_gap_eV": [5.824, 5.805, 5.784], "charge_+2": {"change_in_formation_energy_meV": [387, 0, -379], "the_same_at_the_conduction_band_meV": [426, 0, -420], "mean_distance_from_S_to_its_4_nearest_B_Å": [1.775, 1.784, 1.793], "mean_distance_from_O_to_its_4_nearest_B_Å": [1.627, 1.638, 1.649]}, "charge_0": {"change_in_formation_energy_meV": [490, 0, -483], "mean_distance_from_O_to_its_3_nearest_B_Å": [1.486, 1.493, 1.5], "mean_distance_from_S_to_its_4_nearest_B_Å": [1.823, 1.832, 1.842]}, "(+2/0)_above_the_valence_band_eV": [4.444, 4.392, 4.341]}, "biaxial_strain_on_(0 0 1)_unless_another_is_named": {"strain_%": [-2.0, -1.0, 0.0, 1.0, 2.0], "stress_GPa": [-20.32, -9.8, 0.0, 9.12, 17.6], "volume_change_per_unit_strain": 1.56, "band_gap_eV": [5.566, 5.687, 5.805, 5.522, 5.257], "rise_of_the_valence_top_beyond_its_mean_slope_meV": [110, 52, 0, 95, 186], "what_spin–orbit_coupling_would_add_to_that_rise_meV": [-1, -1, 0, -8, -7], "charge_+2": {"plane": ["(1 0 0)", "(1 0 0)", null, "(0 0 1)", "(0 0 1)"], "change_in_formation_energy_meV": [1004, 495, 0, -210, -429], "the_same_at_the_conduction_band_meV": [527, 260, 0, -775, -1524], "mean_distance_from_S_to_its_4_nearest_B_Å": [1.766, 1.775, 1.784, 1.793, 1.803], "mean_distance_from_O_to_its_4_nearest_B_Å": [1.618, 1.628, 1.638, 1.65, 1.663]}, "charge_0": {"plane": ["(0 0 1)", "(0 0 1)", null, "(0 1 0)", "(0 1 0)"], "change_in_formation_energy_meV": [594, 300, 0, -603, -1199], "mean_distance_from_O_to_its_3_nearest_B_Å": [1.484, 1.488, 1.493, 1.502, 1.511], "mean_distance_from_S_to_its_4_nearest_B_Å": [1.812, 1.822, 1.832, 1.843, 1.853]}, "(+2/0)_above_the_valence_band_eV": [4.187, 4.295, 4.392, 4.196, 4.007]}, "uniaxial_stress_along_[1 1 0]_unless_another_is_named": {"strain_%": [-1.0, 0.0, 1.0], "stress_GPa": [-9.84, 0.0, 9.25], "volume_change_per_unit_strain": 0.79, "band_gap_eV": [5.718, 5.805, 5.655], "rise_of_the_valence_top_beyond_its_mean_slope_meV": [53, 0, 47], "what_spin–orbit_coupling_would_add_to_that_rise_meV": [-7, 0, -7], "charge_+2": {"direction": ["[0 1 1]", null, "[0 1 -1]"], "change_in_formation_energy_meV": [292, 0, -117], "the_same_at_the_conduction_band_meV": [118, 0, -416], "mean_distance_from_S_to_its_4_nearest_B_Å": [1.78, 1.784, 1.789], "mean_distance_from_O_to_its_4_nearest_B_Å": [1.635, 1.638, 1.646]}, "charge_0": {"direction": ["[1 1 0]", null, "[0 1 1]"], "change_in_formation_energy_meV": [134, 0, -454], "mean_distance_from_O_to_its_3_nearest_B_Å": [1.494, 1.493, 1.494], "mean_distance_from_S_to_its_4_nearest_B_Å": [1.827, 1.832, 1.835]}, "(+2/0)_above_the_valence_band_eV": [4.314, 4.392, 4.224]}}, "run_times": ["HSE06 relaxation and search for lower states of the perfect supercell, in the DFT code (256 atoms): 29 s on one H200.", "HSE06 relaxation and search for lower states, in the DFT code, 2 runs (256 atoms): 30 to 31 s each on one H100.", "HSE06 relaxations and searches for lower states under strain of the perfect supercell, in the DFT code, 2 runs (256 atoms): 44 to 46 s each on one H100.", "HSE06 relaxations and searches for lower states under strain of the perfect supercell, in the DFT code, 5 runs (256 atoms): 46 to 103 s each on one H200.", "HSE06 relaxations and searches for lower states under strain, in the DFT code, 2 runs (256 atoms): 167 to 177 s each on one H100.", "DD-r²SCAN relaxation and search for lower states of the perfect supercell, in the DFT code (256 atoms): 29 s on one H200.", "DD-r²SCAN relaxation and search for lower states, in the DFT code, 2 runs (256 atoms): 34 to 39 s each on one H100.", "r²SCAN relaxation and search for lower states of the perfect supercell, in the DFT code (256 atoms): 100 s on 8 vCPUs (AMD EPYC).", "r²SCAN relaxation and search for lower states, in the DFT code, 2 runs (256 atoms): 137 to 148 s each on 8 vCPUs (AMD EPYC 9755)."]}